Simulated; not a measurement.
{"property": "how strain changes a point defect's energies", "host": "germanium", "formula": "Ge", "defect": "N on a site of Ge paired with a vacancy of Ge", "symbol": "N_Ge–v_Ge", "method": "Plane-wave PAW DFT, in a supercell of 256 sites with one k-point away from Γ, Gaussian smearing of 0.01 eV and no symmetry, at 0 K and without vibrations, dispersion or spin–orbit coupling. Each charge starts from its own lowest site, structure and spin, which a search of many sites, rebonded shapes and random moves had found in r²SCAN and HSE06, without strain and with an older build. Other low shapes or spins were tried again here, and any that came lower was taken. HSE06 relaxed the atoms to 0.005 eV/Å without strain, and to 0.01 at each strain of the series. DD-r²SCAN and r²SCAN each moved the atoms again, without strain. Each method has its own lattice and elastic constants, and its cutoff's middle is 510 eV in HSE06, 570 eV in DD-r²SCAN and 570 eV in r²SCAN. DD-r²SCAN is a dielectric-dependent global hybrid on r²SCAN, whose 5.8% of exact exchange is the inverse of r²SCAN's optical permittivity. Each relaxed cell was searched for lower electronic states, with an open shell's net spin held. A strained one starts from the unstrained structure and magnetic order, so another form may come lower under strain. Dipoles come from the stress less the perfect supercell's, averaged over the defect's own symmetry. Charged formation energies have Kumagai and Oba's correction, with r²SCAN's static permittivity and its slope in the strain. Their dipoles take the band edge's own slope, in place of the program's estimated offset.", "known_error": "Against measurements, and as a share of their mean size, HSE06 missed the volumes of 12 dopants in Si, Ge, GaAs and diamond by 20% on average, the pressure shifts of 16 levels in Si, Ge, GaAs and InP by 19%, and the traceless dipoles of 6 defects in Si and diamond by 26%, with every clear sign right. Most of those levels' shifts are largely the band's own. No other host was checked, and so no oxide or nitride.", "definitions": "Strain and stress are positive in tension. The conventional cell's a lies along x and its b in the plane of x and y, and tensors are listed as xx, yy, zz, yz, xz and xy. The elastic dipole is minus the formation energy's slope in the strain, with the atoms' chemical potentials fixed. The relaxation volume is that energy's slope in the pressure, where 1 Å³ is 6.24 meV/GPa. It's the crystal's change of volume at a fixed number of sites. An atom's listed neighbours are only its nearest, and may leave out bonds that are over about a tenth longer. So these volumes and the series leave out the new site that a vacancy's atom may take elsewhere, which its formation volume and enthalpy would include. A charged defect's values depend on where its electrons go, and have the Fermi level tied to the valence band's top unless they name the conduction band. Where a strain splits either edge, dipoles and slopes take its mean, while the series takes the highest valence state and the lowest conduction one. Germanium's gap and conduction edge are taken at L, as in the real crystal, though a method can put Γ lower. Under biaxial strain the crystal is a film on the named plane with a free face, and under uniaxial stress a bar along the named direction with free sides, both by linear elasticity. Slopes are for the printed orientation under each equivalent plane or direction. The series takes at each sign the one that lowers the energy most, as if the defect could turn. Each charge is oriented and turned by itself, so the difference of two charges' printed slopes needn't be a level's.", "notes": ["In this host relaxation volumes, and the slopes that follow from them, depend on the supercell's size. In r²SCAN a larger supercell changed 9 of 13 tested states' relaxation volumes in this host by 12 to 36%.", "At the charge -1: Another spin lay close in the search, so the spin is uncertain.", "By the search it can also take the charge -3, at which it wasn't strained."], "host_crystal": {"space_group": "Fd-3m", "a_b_c_Å": {"HSE06": [5.686, 5.686, 5.686], "DD-r²SCAN": [5.667, 5.667, 5.667], "r²SCAN": [5.676, 5.676, 5.676]}, "volume_per_atom_Å3": {"HSE06": 22.98, "DD-r²SCAN": 22.75, "r²SCAN": 22.86}, "bulk_modulus_GPa": {"HSE06": 72, "DD-r²SCAN": 74, "r²SCAN": 72}, "elastic_constants_in_HSE06_GPa": {"C11": 128, "C12": 44, "C44": 68}, "band_gap_eV": {"HSE06": 0.74, "DD-r²SCAN": 0.67, "r²SCAN": 0.43}, "gap_under_pressure_meV_per_GPa": {"HSE06": 51.2, "DD-r²SCAN": 48.4, "r²SCAN": 46.5}, "dipole_to_add_per_unit_charge_for_the_conduction_band_in_HSE06_eV": [3.7, 3.7, 3.7, 0.0, 0.0, 0.0]}, "states": [{"charge": 0, "net_spin_μB": 1, "structure_in_HSE06": {"point_group_within_0.04_Å": "m", "in_words": "One N has 3 Ge at 1.94 to 1.95 Å, and lies 0.55 Å from a site of Ge, which in the perfect crystal has 4 neighbours at a mean 2.46 Å. A site of Ge, which in the perfect crystal has 4 neighbours at a mean 2.46 Å, is empty, with 2 Ge at 2.10 Å, 1 Ge at 2.31 Å and 1 N at 3.01 Å from its middle. The host's other largest moves are Ge by 0.43 Å, Ge by 0.43 Å, Ge by 0.40 Å and Ge by 0.40 Å. The largest moments, in μB, are 0.36 on Ge.", "nearest_atoms_Å": ["N 0.87 0.87 -0.87", "Ge 1.83 -0.53 -1.83", "Ge -0.52 1.84 -1.83", "Ge 1.83 1.84 0.52", "Ge -2.04 -2.25 -0.21", "Ge 0.21 -2.25 2.03", "Ge -2.23 0.40 2.23"]}, "Bader_charges_and_volumes_in_HSE06": "N -1.51 e and 18.6 Å³", "elastic_dipole_eV": {"HSE06": [-17.3, -11.7, -17.3, -6.2, -11.9, 6.2], "DD-r²SCAN": [-16.9, -11.8, -16.9, -6.1, -11.4, 6.1], "r²SCAN": [-16.4, -12.0, -16.4, -6.2, -10.9, 6.2]}, "relaxation_volume_Å3": {"HSE06": -34.2, "DD-r²SCAN": -32.9, "r²SCAN": -33.3}, "slopes_of_the_formation_energy": {"meV_per_%_of_biaxial_strain": {"(0 0 1), (1 0 0)": {"HSE06": 169, "DD-r²SCAN": 169, "r²SCAN": 169}, "(0 1 0)": {"HSE06": 264, "DD-r²SCAN": 255, "r²SCAN": 244}}, "meV_per_%_of_strain_under_uniaxial_stress": {"[1 1 0], [0 1 -1]": {"HSE06": 19, "DD-r²SCAN": 20, "r²SCAN": 20}, "[1 -1 0], [0 1 1]": {"HSE06": 146, "DD-r²SCAN": 145, "r²SCAN": 146}, "[1 0 -1]": {"HSE06": 7, "DD-r²SCAN": 8, "r²SCAN": 9}, "[1 0 1]": {"HSE06": 251, "DD-r²SCAN": 242, "r²SCAN": 231}}}}, {"charge": -1, "net_spin_μB": 2, "structure_in_HSE06": {"point_group_within_0.04_Å": "3m", "in_words": "One N has 3 Ge at 1.94 Å, and lies 0.55 Å from a site of Ge, which in the perfect crystal has 4 neighbours at a mean 2.46 Å. A site of Ge, which in the perfect crystal has 4 neighbours at a mean 2.46 Å, is empty, with 3 Ge at 2.12 to 2.13 Å and 1 N at 3.01 Å from its middle. The host's other largest moves are Ge by 0.40 Å, Ge by 0.40 Å, Ge by 0.40 Å and Ge by 0.36 Å. The largest moments, in μB, are 0.26 on Ge, 0.26 on Ge and 0.26 on Ge.", "nearest_atoms_Å": ["N -0.87 0.87 0.87", "Ge 0.53 1.82 1.82", "Ge -1.82 1.82 -0.53", "Ge -1.82 -0.53 1.82", "Ge 2.14 -2.14 0.27", "Ge -0.27 -2.13 -2.14", "Ge 2.13 0.27 -2.13"]}, "Bader_charges_and_volumes_in_HSE06": "N -1.52 e and 18.4 Å³", "elastic_dipole_eV": {"HSE06": [-15.2, -15.2, -15.2, 6.7, -6.7, -6.7], "DD-r²SCAN": [-15.1, -15.1, -15.1, 6.5, -6.5, -6.5], "r²SCAN": [-14.9, -14.9, -14.9, 6.4, -6.4, -6.4]}, "relaxation_volume_Å3": {"HSE06": -33.8, "DD-r²SCAN": -32.9, "r²SCAN": -33.3}, "relaxation_volume_with_the_Fermi_level_at_the_conduction_band_Å3": {"HSE06": -42.0, "DD-r²SCAN": -40.7, "r²SCAN": -40.8}, "slopes_of_the_formation_energy": {"meV_per_%_of_biaxial_strain": {"(0 0 1), (0 1 0), (1 0 0)": {"HSE06": 199, "DD-r²SCAN": 197, "r²SCAN": 194}}, "meV_per_%_of_strain_under_uniaxial_stress": {"[1 1 0], [1 0 1], [0 1 -1]": {"HSE06": 165, "DD-r²SCAN": 163, "r²SCAN": 160}, "[1 -1 0], [1 0 -1], [0 1 1]": {"HSE06": 29, "DD-r²SCAN": 30, "r²SCAN": 30}}}}, {"charge": -2, "net_spin_μB": 1, "structure_in_HSE06": {"point_group_within_0.04_Å": "m", "in_words": "One N has 3 Ge at 1.94 to 1.95 Å, and lies 0.55 Å from a site of Ge, which in the perfect crystal has 4 neighbours at a mean 2.46 Å. A site of Ge, which in the perfect crystal has 4 neighbours at a mean 2.46 Å, is empty, with 3 Ge at 2.02 to 2.04 Å and 1 N at 3.01 Å from its middle. The host's other largest moves are Ge by 0.45 Å, Ge by 0.45 Å, Ge by 0.44 Å and Ge by 0.40 Å. The largest moments, in μB, are 0.17 on Ge and 0.17 on Ge.", "nearest_atoms_Å": ["N 0.87 -0.87 -0.87", "Ge 1.81 -1.82 0.54", "Ge -0.54 -1.82 -1.81", "Ge 1.81 0.54 -1.81", "Ge -2.05 -0.26 2.05", "Ge 0.22 2.17 2.01", "Ge -2.01 2.17 -0.22"]}, "Bader_charges_and_volumes_in_HSE06": "N -1.52 e and 18.1 Å³", "elastic_dipole_eV": {"HSE06": [-16.8, -12.7, -16.8, 4.1, -8.5, -4.1], "DD-r²SCAN": [-16.7, -12.7, -16.7, 3.8, -8.2, -3.8], "r²SCAN": [-16.4, -12.5, -16.4, 3.8, -8.0, -3.8]}, "relaxation_volume_Å3": {"HSE06": -34.3, "DD-r²SCAN": -33.4, "r²SCAN": -33.7}, "relaxation_volume_with_the_Fermi_level_at_the_conduction_band_Å3": {"HSE06": -50.7, "DD-r²SCAN": -48.9, "r²SCAN": -48.6}, "slopes_of_the_formation_energy": {"meV_per_%_of_biaxial_strain": {"(0 0 1), (1 0 0)": {"HSE06": 178, "DD-r²SCAN": 177, "r²SCAN": 175}, "(0 1 0)": {"HSE06": 249, "DD-r²SCAN": 247, "r²SCAN": 240}}, "meV_per_%_of_strain_under_uniaxial_stress": {"[1 1 0], [0 1 -1]": {"HSE06": 129, "DD-r²SCAN": 126, "r²SCAN": 125}, "[1 -1 0], [0 1 1]": {"HSE06": 45, "DD-r²SCAN": 48, "r²SCAN": 47}, "[1 0 -1]": {"HSE06": 35, "DD-r²SCAN": 37, "r²SCAN": 37}, "[1 0 1]": {"HSE06": 208, "DD-r²SCAN": 205, "r²SCAN": 199}}}}], "levels": [{"transition": "(0/-1)", "above_the_valence_band_eV": {"HSE06": 0.18, "DD-r²SCAN": 0.12, "r²SCAN": 0.03}, "growth_of_its_distance_from_the_valence_band_meV_per_GPa": {"HSE06": 3, "DD-r²SCAN": 0, "r²SCAN": 0}, "growth_of_its_distance_from_the_conduction_band_meV_per_GPa": {"HSE06": 49, "DD-r²SCAN": 48, "r²SCAN": 47}}, {"transition": "(-1/-2)", "above_the_valence_band_eV": {"HSE06": 0.45, "DD-r²SCAN": 0.41, "r²SCAN": 0.29}, "growth_of_its_distance_from_the_valence_band_meV_per_GPa": {"HSE06": -3, "DD-r²SCAN": -3, "r²SCAN": -2}, "growth_of_its_distance_from_the_conduction_band_meV_per_GPa": {"HSE06": 54, "DD-r²SCAN": 52, "r²SCAN": 49}}], "agreement_of_the_methods": "Each of the defect's volumes and slopes has 3 methods. Of the 22 that aren't close to zero, they agree on every sign, and their range is a median 4% of the largest size.", "series_in_HSE06": {"hydrostatic_pressure": {"volume_change_%": [-1.5, 0.0, 1.5], "pressure_GPa": [1.12, 0.0, -1.04], "band_gap_eV": [0.796, 0.74, 0.686], "charge_0": {"change_in_formation_energy_meV": [-245, 0, 217], "mean_distance_from_N_to_its_3_nearest_Ge_Å": [1.94, 1.945, 1.951], "mean_distance_from_an_empty_site_of_Ge_to_its_neighbours_Å": [2.336, 2.381, 2.428]}, "charge_-1": {"change_in_formation_energy_meV": [-243, 0, 216], "mean_distance_from_N_to_its_3_nearest_Ge_Å": [1.938, 1.944, 1.95], "mean_distance_from_an_empty_site_of_Ge_to_its_neighbours_Å": [2.304, 2.346, 2.388]}, "charge_-2": {"change_in_formation_energy_meV": [-249, 0, 222], "mean_distance_from_N_to_its_3_nearest_Ge_Å": [1.938, 1.944, 1.951], "mean_distance_from_an_empty_site_of_Ge_to_its_neighbours_Å": [2.246, 2.28, 2.314]}, "(0/-1)_above_the_valence_band_eV": [0.178, 0.175, 0.174], "(-1/-2)_above_the_valence_band_eV": [0.448, 0.454, 0.46]}, "biaxial_strain_on_(0 0 1)_unless_another_is_named": {"strain_%": [-2.0, -1.0, 0.0, 1.0, 2.0], "stress_GPa": [-3.05, -1.47, 0.0, 1.36, 2.62], "volume_change_per_unit_strain": 1.3, "band_gap_eV": [0.714, 0.735, 0.74, 0.598, 0.45], "rise_of_the_valence_top_beyond_its_mean_slope_meV": [102, 49, 0, 90, 178], "what_spin–orbit_coupling_would_add_to_that_rise_meV": [1, 1, 0, -35, -53], "charge_0": {"plane": ["(0 1 0)", "(0 1 0)", null, "(0 0 1)", "(0 0 1)"], "change_in_formation_energy_meV": [-638, -292, 0, 147, 256], "mean_distance_from_N_to_its_3_nearest_Ge_Å": [1.935, 1.94, 1.945, 1.95, 1.955], "mean_distance_from_an_empty_site_of_Ge_to_its_neighbours_Å": [2.32, 2.348, 2.381, 2.424, 2.464]}, "charge_-1": {"change_in_formation_energy_meV": [-591, -270, 0, 88, 137], "mean_distance_from_N_to_its_3_nearest_Ge_Å": [1.934, 1.94, 1.944, 1.949, 1.954], "mean_distance_from_an_empty_site_of_Ge_to_its_neighbours_Å": [2.279, 2.31, 2.346, 2.383, 2.422]}, "charge_-2": {"plane": ["(0 1 0)", "(0 1 0)", null, "(0 0 1)", "(0 0 1)"], "change_in_formation_energy_meV": [-797, -371, 0, -27, -87], "mean_distance_from_N_to_its_3_nearest_Ge_Å": [1.933, 1.939, 1.944, 1.949, 1.954], "mean_distance_from_an_empty_site_of_Ge_to_its_neighbours_Å": [2.225, 2.251, 2.28, 2.315, 2.347]}, "(0/-1)_above_the_valence_band_eV": [0.222, 0.197, 0.175, 0.116, 0.057], "(-1/-2)_above_the_valence_band_eV": [0.248, 0.353, 0.454, 0.34, 0.231]}, "uniaxial_stress_along_[1 1 0]_unless_another_is_named": {"strain_%": [-1.0, 0.0, 1.0], "stress_GPa": [-1.42, 0.0, 1.35], "volume_change_per_unit_strain": 0.64, "band_gap_eV": [0.639, 0.74, 0.615], "rise_of_the_valence_top_beyond_its_mean_slope_meV": [68, 0, 43], "what_spin–orbit_coupling_would_add_to_that_rise_meV": [-26, 0, -11], "charge_0": {"direction": ["[1 0 1]", null, "[1 0 -1]"], "change_in_formation_energy_meV": [-267, 0, 0], "mean_distance_from_N_to_its_3_nearest_Ge_Å": [1.941, 1.945, 1.946], "mean_distance_from_an_empty_site_of_Ge_to_its_neighbours_Å": [2.366, 2.381, 2.399]}, "charge_-1": {"direction": ["[1 1 0]", null, "[1 -1 0]"], "change_in_formation_energy_meV": [-246, 0, -22], "mean_distance_from_N_to_its_3_nearest_Ge_Å": [1.941, 1.944, 1.946], "mean_distance_from_an_empty_site_of_Ge_to_its_neighbours_Å": [2.328, 2.346, 2.362]}, "charge_-2": {"direction": ["[1 0 1]", null, "[1 0 -1]"], "change_in_formation_energy_meV": [-358, 0, -61], "mean_distance_from_N_to_its_3_nearest_Ge_Å": [1.941, 1.944, 1.946], "mean_distance_from_an_empty_site_of_Ge_to_its_neighbours_Å": [2.266, 2.28, 2.295]}, "(0/-1)_above_the_valence_band_eV": [0.197, 0.175, 0.154], "(-1/-2)_above_the_valence_band_eV": [0.342, 0.454, 0.415]}}, "run_times": ["r²SCAN relaxation and search for lower states of the perfect supercell, in the DFT code (256 atoms): 295 s on 32 vCPUs (AMD EPYC).", "r²SCAN relaxation, in the DFT code, 9 runs (255 atoms): 320 to 1,017 s each on 32 vCPUs (AMD EPYC 9755, Intel Xeon 6975P-C).", "HSE06 relaxation and search for lower states of the perfect supercell, in the DFT code (256 atoms): 115 s on one H200.", "HSE06 relaxation and search for lower states, in the DFT code, 3 runs (255 atoms): 145 to 157 s each on one H100.", "HSE06 relaxations and searches for lower states under strain of the perfect supercell, in the DFT code, 3 runs (256 atoms): 223 to 445 s each on one H100.", "HSE06 relaxations and searches for lower states under strain of the perfect supercell, in the DFT code, 4 runs (256 atoms): 217 to 415 s each on one H200.", "HSE06 relaxations and searches for lower states under strain, in the DFT code, 3 runs (255 atoms): 1,022 to 1,088 s each on one H100.", "HSE06 relaxation, in the DFT code, 2 runs (255 atoms): 32 to 61 s each on one H100.", "DD-r²SCAN relaxation and search for lower states of the perfect supercell, in the DFT code (256 atoms): 132 s on one H200.", "DD-r²SCAN relaxation and search for lower states, in the DFT code, 3 runs (255 atoms): 176 to 223 s each on one H100.", "r²SCAN relaxation and search for lower states, in the DFT code, 3 runs (255 atoms): 1,355 to 1,874 s each on 32 vCPUs (AMD EPYC 9755)."]}